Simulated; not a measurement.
{"material": "Pmc2₁ InGaN₂(100) [wurtzite (11-20)] on F-43m SiGe(110)", "family": "junctions of semiconductors and insulators", "design": {"substrate": "SiGe", "film": "InGaN2", "fit": 1}, "method": "One abrupt interface between two stoichiometric slabs in vacuum, at 0 K, with the film strained to the substrate. Indices are on the axes of each space group's standard setting. Each crystal was relaxed beforehand in r²SCAN+rVV10 in VASP. The learned potential PET-MAD ranked its faces and endings, and with D3 chose the arrangement, and but for magnetic metals and some other magnets set the film's thinning and inner displacements and each slab's far face, which DFT holds as they are. r²SCAN+rVV10 in our DFT code (PAW, 480 eV, dipole correction) relaxed up to 6 Å on each side of the interface, and the same atoms of each slab alone, for up to three pairs of endings. The values are those of the pair with the highest work of separation less the cost of its two cuts, which is the potential's less what the bare slabs gain in DFT. Band edges are those of the unstrained bulk crystals in HSE06, plus any spin–orbit shift from r²SCAN in VASP, lined up by the atoms' potentials in each slab's middle, and followed to the interface along any field there.", "check_against_measurements": {"summary": "The valence offsets were compared with published measurements on 103 pairs, whatever face was measured, and the conduction offsets on 40, many of them derived from measured gaps. They were 0.91 and 0.93 eV off (root mean square). Half of the valence offsets were within 0.38 eV, but 19 missed by over 1 eV, and the worst by 3.9 eV. Sorted afterwards, those with a face that is said to be made neutral by a partly filled plane, or with a warning of a field, did no better than predicting no change, and those with a gap of over 6 eV were about 1.2 eV off. The work and the dipole are unchecked. About a fifth of the library was added after this comparison: most of its magnets, ordered alloys and semimetals, every crystal of over 24 atoms, and those with Pr, Nd or a noble gas.", "properties": {"valence offset": {"bar": "missed, with a mean error in a change of 0.92 eV, against a bar of 0.35 and 1.76 for predicting no change", "least_change_taken_as_resolved": "0.95 eV"}, "conduction offset": {"bar": "missed, with a mean error in a change of 0.70 eV, against a bar of 0.35 and 1.42 for predicting no change", "least_change_taken_as_resolved": "0.95 eV"}}}, "known_limit": "Our DFT code often warns that a k-mesh, which is shifted off Γ, lacks the crystal's symmetry. For 107 bulk crystals with that warning, the HSE06 gaps were within 0.1 eV of VASP's. Its effect on the slabs is untested.", "warnings": ["Under this face, InGaN₂'s ordered cell has planes with unlike shares of In and Ga, where a random alloy's are alike. So its bare levels and the values belong to this ordering and ending, and needn't be the alloy's.", "InGaN₂ is a small ordered cell, which stands for a crystal whose mixed atoms are usually disordered. Its gap and band edges may differ from a random one's by a few tenths of an eV.", "Nothing tests how far the two crystals would react in time, or whether this interface could be grown. Other faces, endings or oxygen contents can give very different values."], "caution": "Some of these results are doubtful; see the notes after them.", "substrate": {"formula": "SiGe", "space_group": "F-43m", "lattice_lengths_A": [5.53, 5.53, 5.53], "face": "(110)", "cells_in_the_ending": 1, "outer_planes_before_relaxing": "SiGe, SiGe at 2.0 Å", "on_the_relaxed_bare_face": "each element's outermost atom lies at a depth of 0.0 Å for Ge and 0.8 Å for Si", "hse06_gap_eV": 1.01, "r2scan_rvv10_gap_without_spin_orbit_coupling_eV": 0.72, "spin_orbit_coupling_included": true, "bare_ionisation_energy_eV": 5.11, "bare_electron_affinity_eV": 4.1}, "film": {"formula": "InGaN2", "space_group": "Pmc2_1", "lattice_lengths_A": [3.341, 5.848, 5.45], "face": "(100)", "cells_in_the_ending": 1, "outer_planes_before_relaxing": "In₂N₂, Ga₂N₂ at 1.7 Å", "on_the_relaxed_bare_face": "each element's outermost atom lies at a depth of 0.0 Å for N, 0.1 Å for In and 1.6 Å for Ga", "note": "The lattice lengths are the unstrained crystal's, and the bare levels the strained film's.", "hse06_gap_eV": 1.59, "r2scan_rvv10_gap_without_spin_orbit_coupling_eV": 0.82, "spin_orbit_coupling_included": true, "bare_ionisation_energy_eV": 5.59, "bare_electron_affinity_eV": 3.99}, "fit": "2 cells of InGaN₂(100) on 3 of SiGe(110), with [001] along [001], in 64.9 Å² and 190 atoms; the film is strained by +1.5% and +0.3% in the plane and −0.5% along its normal", "values": {"valence_offset_eV": -1.31, "conduction_offset_eV": -0.73, "work_of_separation_J_per_m2": 2.19, "shortest_distance_across_A": 1.72, "interface_dipole_eV": -0.84, "alignment": "staggered (type II), with the lower conduction edge in InGaN₂ and the higher valence edge in SiGe"}, "standard_errors": {"valence_offset_eV": 0.2, "conduction_offset_eV": 0.2, "interface_dipole_eV": 0.2}, "definitions": {"valence_offset_eV": "The film's valence edge less the substrate's.", "conduction_offset_eV": "The film's conduction edge less the substrate's.", "work_of_separation_J_per_m2": "The energy to part the interface into two relaxed slabs, with the film still strained.", "shortest_distance_across_A": "The shortest distance between an atom of the substrate and one of the film.", "interface_dipole_eV": "How far joining raises the film's levels against the substrate's, from where a common vacuum level puts them.", "standard_errors": "Rough allowances for tied endings, a field in a slab, charge in r²SCAN's bands or a semimetal's gap on the k-mesh. They aren't statistical, and leave out the method's own error."}, "search": ["the learned potential PET-MAD, with D3's dispersion, relaxed 32 placings of 2 pairs of endings, and has a work of separation of 2.09 J/m² for this one", "SiGe ends, before relaxing and in one cell of its face, in SiGe, SiGe at 2.0 Å", "InGaN₂ ends, before relaxing and in one cell of its face, in In₂N₂, Ga₂N₂ at 1.7 Å", "InGaN₂'s indices are on its ordered cell's axes, and its (100) is the (11-20) face of its parent wurtzite", "the far face of SiGe, away from the interface, is capped with hydrogen, which the count of atoms includes"], "other_endings": ["in the same DFT with InGaN₂ ending in Ga₂N₂, In₂N₂ at 1.7 Å, which ranks 0.17 J/m² behind: valence offset −1.84 eV, conduction offset −1.25 eV, dipole −0.25 eV and work of separation 2.02 J/m², with a bare ionisation energy of 6.70 eV for InGaN₂ and N–Si nearest across (its joined cell's furthest atom, of Si, moved 0.94 Å; less sure, for charge in r²SCAN's own bands and states deep in a bare slab's gap)"], "bonding": "shortest distance across 1.72 Å (N–Si, the film's atom first); contacts within 1.17 times their covalent radii and 0.7 Å of both atoms' shortest: N–Si 3.1 per nm² at 1.72–1.77 Å, N–Ge 1.5 per nm² at 1.97 Å, In–Si 1.5 per nm² at 2.44 Å, In–Ge 3.1 per nm² at 2.52–2.57 Å", "structure": {"cell_A": [[0.0, 5.53, 0.0], [-11.732, 0.0, 0.0], [0.0, 0.0, 60.48]], "symbols": "Ge Si Ge Si Ge Si Ge Si Ge Si Ge Si Ge Si Ge Si Ge Si Ge Si Ge Si Ge Si H H Ge Si Ge Si Ge Si Ge Si Ge Si Ge Si Ge Si Ge Si Ge Si Ge Si Ge Si Ge Si H H Ge Si Ge Si Ge Si Ge Si Ge Si Ge Si Ge Si Ge Si Ge Si Ge Si Ge Si Ge Si H H Ga Ga N N In In N N Ga Ga N N In In N N Ga Ga N N In In N N Ga Ga N N In In N N Ga Ga N N In In N N Ga Ga N N In In N N Ga Ga N N In In N N Ga Ga N N In In N N Ga Ga N N In In N N Ga Ga N N In In N N Ga Ga N N In In N N Ga Ga N N In In N N Ga Ga N N In In N N Ga Ga N N In In N N", "substrate_atoms": 78, "positions_from_the_learned_potential_A": [[-5.86, 2.75, 8.33], [-3.9, 1.4, 8.32], [-7.81, 0.0, 10.25], [-5.86, 4.15, 10.25], [-5.86, 2.77, 12.21], [-7.82, 1.38, 12.2], [-7.82, 0.0, 14.16], [-5.87, 4.15, 14.16], [-5.87, 2.77, 16.12], [-7.82, 1.38, 16.12], [-7.82, 5.53, 18.07], [-5.87, 4.15, 18.07], [-5.87, 2.77, 20.03], [-7.82, 1.38, 20.03], [-7.82, 0.0, 21.98], [-5.87, 4.15, 21.98], [-5.87, 2.77, 23.94], [-7.82, 1.38, 23.94], [-7.82, 0.02, 25.95], [-5.91, 4.1, 25.97], [-5.92, 2.7, 27.97], [-7.85, 1.26, 28.03], [-7.77, 5.39, 30.12], [-5.63, 4.03, 29.99], [-5.86, 3.64, 7.08], [-3.9, 0.52, 7.11], [-1.95, 2.75, 8.33], [-11.72, 1.4, 8.32], [-3.9, 0.0, 10.25], [-1.95, 4.15, 10.25], [-1.95, 2.77, 12.21], [-3.91, 1.38, 12.2], [-3.91, 0.0, 14.16], [-1.96, 4.15, 14.16], [-1.96, 2.77, 16.12], [-3.91, 1.38, 16.12], [-3.91, 5.53, 18.07], [-1.96, 4.15, 18.07], [-1.96, 2.77, 20.03], [-3.91, 1.38, 20.03], [-3.91, 0.0, 21.98], [-1.96, 4.15, 21.98], [-1.96, 2.77, 23.94], [-3.91, 1.38, 23.94], [-3.95, 5.5, 25.85], [-1.96, 4.18, 25.84], [-1.99, 2.78, 27.74], [-3.96, 1.41, 27.73], [-3.88, 0.03, 29.6], [-1.89, 4.32, 29.54], [-1.95, 3.64, 7.08], [-11.72, 0.52, 7.11], [-9.77, 2.75, 8.33], [-7.81, 1.4, 8.32], [-11.72, 0.0, 10.25], [-9.77, 4.15, 10.25], [-9.77, 2.77, 12.21], [-11.73, 1.38, 12.2], [0.0, 0.0, 14.16], [-9.78, 4.15, 14.16], [-9.78, 2.77, 16.12], [0.0, 1.38, 16.12], [0.0, 5.53, 18.07], [-9.78, 4.15, 18.07], [-9.78, 2.77, 20.03], [0.0, 1.38, 20.03], [0.0, 0.0, 21.98], [-9.78, 4.15, 21.98], [-9.78, 2.77, 23.94], [0.0, 1.38, 23.94], [-11.69, 5.5, 25.83], [-9.73, 4.11, 25.98], [-9.72, 2.78, 28.04], [-11.69, 1.51, 27.64], [-11.62, 0.01, 29.35], [-10.02, 3.98, 30.23], [-9.77, 3.64, 7.08], [-7.81, 0.52, 7.11], [-2.73, 0.3, 53.08], [-4.15, 3.06, 53.08], [-2.6, 4.02, 53.4], [-4.29, 1.25, 53.4], [-1.48, 3.17, 51.79], [-5.4, 0.4, 51.79], [-1.59, 0.99, 51.68], [-5.29, 3.75, 51.68], [-2.52, 0.38, 50.02], [-4.36, 3.14, 50.02], [-2.58, 3.94, 50.07], [-4.3, 1.18, 50.07], [-1.52, 3.15, 48.39], [-5.36, 0.38, 48.4], [-1.59, 0.96, 48.39], [-5.3, 3.72, 48.39], [-2.5, 0.39, 46.73], [-4.38, 3.14, 46.73], [-2.6, 3.95, 46.73], [-4.28, 1.19, 46.73], [-1.52, 3.15, 45.07], [-5.36, 0.38, 45.07], [-1.59, 0.96, 45.07], [-5.3, 3.72, 45.07], [-2.5, 0.39, 43.41], [-4.38, 3.14, 43.41], [-2.6, 3.95, 43.41], [-4.28, 1.19, 43.41], [-1.52, 3.15, 41.74], [-5.36, 0.38, 41.75], [-1.59, 0.96, 41.75], [-5.3, 3.72, 41.74], [-2.5, 0.39, 40.08], [-4.38, 3.14, 40.08], [-2.6, 3.95, 40.08], [-4.28, 1.19, 40.08], [-1.52, 3.15, 38.42], [-5.36, 0.38, 38.42], [-1.59, 0.96, 38.42], [-5.3, 3.72, 38.42], [-2.5, 0.39, 36.76], [-4.38, 3.14, 36.76], [-2.6, 3.95, 36.76], [-4.28, 1.19, 36.76], [-1.53, 3.16, 35.07], [-5.36, 0.41, 35.09], [-1.55, 0.99, 35.21], [-5.3, 3.77, 35.09], [-2.48, 0.47, 33.56], [-4.36, 3.25, 33.48], [-2.62, 4.06, 33.41], [-4.25, 1.3, 33.51], [-1.51, 3.21, 31.72], [-5.07, 1.12, 31.59], [-1.41, 1.24, 32.27], [-5.46, 3.32, 31.59], [-8.6, 0.3, 53.08], [-10.02, 3.06, 53.08], [-8.46, 4.02, 53.4], [-10.15, 1.25, 53.4], [-7.35, 3.17, 51.79], [-11.26, 0.4, 51.79], [-7.46, 0.99, 51.68], [-11.16, 3.75, 51.68], [-8.38, 0.38, 50.02], [-10.23, 3.14, 50.02], [-8.45, 3.94, 50.07], [-10.16, 1.18, 50.07], [-7.39, 3.15, 48.39], [-11.23, 0.38, 48.4], [-7.45, 0.96, 48.39], [-11.16, 3.72, 48.39], [-8.36, 0.39, 46.73], [-10.24, 3.14, 46.73], [-8.47, 3.95, 46.73], [-10.14, 1.19, 46.73], [-7.39, 3.15, 45.07], [-11.23, 0.38, 45.07], [-7.45, 0.96, 45.07], [-11.16, 3.72, 45.07], [-8.36, 0.39, 43.41], [-10.24, 3.14, 43.41], [-8.47, 3.95, 43.41], [-10.14, 1.19, 43.41], [-7.39, 3.15, 41.74], [-11.23, 0.38, 41.75], [-7.45, 0.96, 41.75], [-11.16, 3.72, 41.74], [-8.36, 0.39, 40.08], [-10.24, 3.14, 40.08], [-8.47, 3.95, 40.08], [-10.14, 1.19, 40.08], [-7.39, 3.15, 38.42], [-11.23, 0.38, 38.42], [-7.45, 0.96, 38.42], [-11.16, 3.72, 38.42], [-8.36, 0.39, 36.76], [-10.24, 3.14, 36.76], [-8.47, 3.95, 36.76], [-10.14, 1.19, 36.76], [-7.36, 3.13, 35.12], [-11.21, 0.4, 35.08], [-7.44, 0.95, 35.09], [-11.15, 3.74, 35.07], [-8.29, 0.32, 33.44], [-10.2, 3.15, 33.47], [-8.41, 3.92, 33.43], [-10.02, 1.19, 33.42], [-7.67, 2.97, 31.68], [-11.24, 0.63, 31.79], [-7.35, 0.84, 31.73], [-10.91, 3.71, 31.73]], "relaxed_positions_A": [[-5.86, 2.75, 8.33], [-3.9, 1.4, 8.32], [-7.81, 0.0, 10.25], [-5.86, 4.15, 10.25], [-5.86, 2.77, 12.21], [-7.82, 1.38, 12.2], [-7.82, 0.0, 14.16], [-5.87, 4.15, 14.16], [-5.87, 2.77, 16.12], [-7.82, 1.38, 16.12], [-7.82, 5.53, 18.07], [-5.87, 4.15, 18.07], [-5.87, 2.77, 20.03], [-7.82, 1.38, 20.03], [-7.82, 0.0, 21.98], [-5.87, 4.15, 21.98], [-5.87, 2.77, 23.94], [-7.82, 1.38, 23.94], [-7.81, -0.01, 25.92], [-5.89, 4.11, 25.94], [-5.91, 2.74, 27.96], [-7.8, 1.27, 27.97], [-7.78, 5.41, 30.05], [-5.7, 4.05, 30.0], [-5.86, 3.64, 7.08], [-3.9, 0.52, 7.11], [-1.95, 2.75, 8.33], [-11.72, 1.4, 8.32], [-3.9, 0.0, 10.25], [-1.95, 4.15, 10.25], [-1.95, 2.77, 12.21], [-3.91, 1.38, 12.2], [-3.91, 0.0, 14.16], [-1.96, 4.15, 14.16], [-1.96, 2.77, 16.12], [-3.91, 1.38, 16.12], [-3.91, 5.53, 18.07], [-1.96, 4.15, 18.07], [-1.96, 2.77, 20.03], [-3.91, 1.38, 20.03], [-3.91, 0.0, 21.98], [-1.96, 4.15, 21.98], [-1.96, 2.77, 23.94], [-3.91, 1.38, 23.94], [-3.93, 5.51, 25.86], [-1.95, 4.18, 25.85], [-1.97, 2.78, 27.76], [-3.95, 1.42, 27.73], [-3.95, 0.06, 29.63], [-1.95, 4.34, 29.55], [-1.95, 3.64, 7.08], [-11.72, 0.52, 7.11], [-9.77, 2.75, 8.33], [-7.81, 1.4, 8.32], [-11.72, 0.0, 10.25], [-9.77, 4.15, 10.25], [-9.77, 2.77, 12.21], [-11.73, 1.38, 12.2], [0.0, 0.0, 14.16], [-9.78, 4.15, 14.16], [-9.78, 2.77, 16.12], [0.0, 1.38, 16.12], [0.0, 5.53, 18.07], [-9.78, 4.15, 18.07], [-9.78, 2.77, 20.03], [0.0, 1.38, 20.03], [0.0, 0.0, 21.98], [-9.78, 4.15, 21.98], [-9.78, 2.77, 23.94], [0.0, 1.38, 23.94], [-11.7, 5.52, 25.86], [-9.74, 4.13, 25.93], [-9.67, 2.75, 27.93], [-11.68, 1.48, 27.72], [-11.65, -0.03, 29.49], [-9.9, 4.03, 29.96], [-9.77, 3.64, 7.08], [-7.81, 0.52, 7.11], [-2.78, 0.33, 53.12], [-4.2, 3.09, 53.12], [-2.65, 4.05, 53.44], [-4.34, 1.29, 53.44], [-1.53, 3.2, 51.83], [-5.45, 0.44, 51.83], [-1.64, 1.02, 51.73], [-5.34, 3.78, 51.73], [-2.57, 0.41, 50.06], [-4.42, 3.17, 50.06], [-2.63, 3.98, 50.11], [-4.35, 1.21, 50.11], [-1.57, 3.18, 48.44], [-5.41, 0.41, 48.44], [-1.64, 1.0, 48.44], [-5.35, 3.75, 48.44], [-2.55, 0.42, 46.77], [-4.43, 3.18, 46.77], [-2.65, 3.99, 46.77], [-4.33, 1.22, 46.78], [-1.57, 3.18, 45.11], [-5.41, 0.41, 45.11], [-1.64, 1.0, 45.11], [-5.35, 3.75, 45.11], [-2.55, 0.42, 43.45], [-4.43, 3.18, 43.45], [-2.65, 3.99, 43.45], [-4.33, 1.22, 43.45], [-1.57, 3.18, 41.79], [-5.41, 0.41, 41.79], [-1.64, 1.0, 41.79], [-5.35, 3.75, 41.79], [-2.55, 0.42, 40.13], [-4.43, 3.18, 40.13], [-2.65, 3.99, 40.12], [-4.33, 1.22, 40.13], [-1.57, 3.18, 38.46], [-5.41, 0.41, 38.46], [-1.64, 1.0, 38.46], [-5.35, 3.75, 38.46], [-2.55, 0.42, 36.8], [-4.43, 3.18, 36.8], [-2.65, 3.99, 36.8], [-4.33, 1.22, 36.8], [-1.58, 3.2, 35.05], [-5.39, 0.46, 35.12], [-1.6, 1.03, 35.29], [-5.36, 3.82, 35.17], [-2.51, 0.57, 33.6], [-4.48, 3.32, 33.54], [-2.76, 4.18, 33.48], [-4.3, 1.38, 33.53], [-1.97, 3.24, 31.73], [-5.17, 1.15, 31.62], [-1.31, 1.51, 32.53], [-5.57, 3.35, 31.62], [-8.65, 0.33, 53.12], [-10.07, 3.09, 53.12], [-8.51, 4.05, 53.44], [-10.2, 1.29, 53.44], [-7.4, 3.2, 51.83], [-11.32, 0.44, 51.83], [-7.51, 1.02, 51.73], [-11.21, 3.78, 51.73], [-8.43, 0.41, 50.06], [-10.28, 3.17, 50.06], [-8.5, 3.98, 50.11], [-10.21, 1.21, 50.11], [-7.44, 3.18, 48.44], [-11.28, 0.41, 48.44], [-7.5, 1.0, 48.44], [-11.21, 3.75, 48.44], [-8.42, 0.42, 46.77], [-10.29, 3.18, 46.77], [-8.52, 3.99, 46.77], [-10.19, 1.22, 46.78], [-7.44, 3.18, 45.11], [-11.28, 0.41, 45.11], [-7.5, 1.0, 45.11], [-11.21, 3.75, 45.11], [-8.42, 0.42, 43.45], [-10.29, 3.18, 43.45], [-8.52, 3.99, 43.45], [-10.19, 1.22, 43.45], [-7.44, 3.18, 41.79], [-11.28, 0.41, 41.79], [-7.5, 1.0, 41.79], [-11.21, 3.75, 41.79], [-8.42, 0.42, 40.13], [-10.29, 3.18, 40.13], [-8.52, 3.99, 40.12], [-10.19, 1.22, 40.13], [-7.44, 3.18, 38.46], [-11.28, 0.41, 38.46], [-7.5, 1.0, 38.46], [-11.21, 3.75, 38.46], [-8.42, 0.42, 36.8], [-10.29, 3.18, 36.8], [-8.52, 3.99, 36.8], [-10.19, 1.22, 36.8], [-7.39, 3.16, 35.2], [-11.27, 0.45, 35.08], [-7.47, 0.99, 35.14], [-11.2, 3.78, 35.07], [-8.32, 0.35, 33.48], [-10.15, 3.17, 33.55], [-8.4, 3.97, 33.53], [-10.05, 1.2, 33.49], [-7.82, 2.96, 31.77], [-11.17, 1.17, 31.65], [-7.4, 0.85, 31.73], [-10.14, 3.15, 31.42]], "largest_force_eV_per_A": 0.025}, "notes_on_the_results": {"warnings": ["Alone, the slab of SiGe has states deep in its gap, as a face that isn't fully reconstructed does. Its bare levels, the dipole and the work may therefore be far from a real surface's, and so may the line-up where the crystals hardly bond.", "In r²SCAN's narrower gaps the two crystals' bands overlap, so charge that passes between them may make the offsets too small.", "The joined cell has rearranged, moving an atom of N in InGaN₂ by 1.3 Å, and another search could end elsewhere."]}, "run_times": ["structure search with the learned potential PET-MAD and D3 (190 atoms): 327 s on 16 vCPUs (AMD EPYC).", "r²SCAN+rVV10 potentials and edges of a bulk crystal in our DFT code, 2 runs (2 to 8 atoms): 3 to 4 s each on 16 vCPUs (AMD EPYC).", "HSE06 band edges of a bulk crystal in our DFT code, 2 runs (2 to 8 atoms): 4 to 22 s each on 16 vCPUs (AMD EPYC).", "r²SCAN+rVV10 relaxation of a slab in our DFT code, 5 runs (78 to 190 atoms): 77 to 2,815 s each on 16 vCPUs (Intel Xeon).", "r²SCAN+rVV10 single point of a slab in our DFT code, 5 runs (78 to 190 atoms): 43 to 227 s each on 16 vCPUs (Intel Xeon)."]}